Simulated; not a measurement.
{"material": "I4/mmm Ba₂HfS₄(001) on P4₁2₁2 TeO₂(100)", "family": "junctions of semiconductors and insulators", "design": {"substrate": "TeO2", "film": "Ba2HfS4", "fit": 1}, "method": "One abrupt interface between two stoichiometric slabs in vacuum, at 0 K, with the film strained to the substrate. Indices are on the axes of each space group's standard setting. Each crystal was relaxed beforehand in r²SCAN+rVV10 in VASP. The learned potential PET-MAD ranked its faces and endings, and with D3 chose the arrangement, and but for magnetic metals and some other magnets set the film's thinning and inner displacements and each slab's far face, which DFT holds as they are. r²SCAN+rVV10 in our DFT code (PAW, 480 eV, dipole correction) relaxed up to 6 Å on each side of the interface, and the same atoms of each slab alone, for up to three pairs of endings. The values are those of the pair with the highest work of separation less the cost of its two cuts, which is the potential's less what the bare slabs gain in DFT. Band edges are those of the unstrained bulk crystals in HSE06, plus any spin–orbit shift from r²SCAN in VASP, lined up by the atoms' potentials in each slab's middle, and followed to the interface along any field there.", "check_against_measurements": {"summary": "The valence offsets were compared with published measurements on 103 pairs, whatever face was measured, and the conduction offsets on 40, many of them derived from measured gaps. They were 0.91 and 0.93 eV off (root mean square). Half of the valence offsets were within 0.38 eV, but 19 missed by over 1 eV, and the worst by 3.9 eV. Sorted afterwards, those with a face that is said to be made neutral by a partly filled plane, or with a warning of a field, did no better than predicting no change, and those with a gap of over 6 eV were about 1.2 eV off. The work and the dipole are unchecked. About a fifth of the library was added after this comparison: most of its magnets, ordered alloys and semimetals, every crystal of over 24 atoms, and those with Pr, Nd or a noble gas.", "properties": {"valence offset": {"bar": "missed, with a mean error in a change of 0.92 eV, against a bar of 0.35 and 1.76 for predicting no change", "least_change_taken_as_resolved": "0.95 eV"}, "conduction offset": {"bar": "missed, with a mean error in a change of 0.70 eV, against a bar of 0.35 and 1.42 for predicting no change", "least_change_taken_as_resolved": "0.95 eV"}}}, "known_limit": "Our DFT code often warns that a k-mesh, which is shifted off Γ, lacks the crystal's symmetry. For 107 bulk crystals with that warning, the HSE06 gaps were within 0.1 eV of VASP's. Its effect on the slabs is untested.", "warnings": ["Nothing tests how far the two crystals would react in time, or whether this interface could be grown. Other faces, endings or oxygen contents can give very different values."], "caution": "Some of these results are doubtful; see the notes after them.", "substrate": {"formula": "TeO2", "space_group": "P4_12_12", "lattice_lengths_A": [4.776, 4.776, 7.6], "face": "(100)", "cells_in_the_ending": 1, "outer_planes_before_relaxing": "Te, O at 0.5 Å, O₂ at 1.1 Å, O at 1.6 Å (the cut goes through a plane of Te₂, and leaves it partly filled, with Te)", "on_the_relaxed_bare_face": "each element's outermost atom lies at a depth of 0.0 Å for Te and 0.2 Å for O", "hse06_gap_eV": 4.13, "r2scan_rvv10_gap_without_spin_orbit_coupling_eV": 3.46, "spin_orbit_coupling_included": true, "bare_ionisation_energy_eV": 6.53, "bare_electron_affinity_eV": 2.41}, "film": {"formula": "Ba2HfS4", "space_group": "I4/mmm", "lattice_lengths_A": [4.922, 4.922, 15.737], "face": "(001)", "cells_in_the_ending": 1, "outer_planes_before_relaxing": "S, Ba at 0.3 Å, HfS₂ at 2.6 Å", "on_the_relaxed_bare_face": "each element's outermost atom lies at a depth of 0.0 Å for S, 0.4 Å for Ba and 2.5 Å for Hf", "note": "The lattice lengths are the unstrained crystal's, and the bare levels the strained film's.", "hse06_gap_eV": 1.62, "r2scan_rvv10_gap_without_spin_orbit_coupling_eV": 1.15, "spin_orbit_coupling_included": true, "bare_ionisation_energy_eV": 4.87, "bare_electron_affinity_eV": 3.25}, "fit": "3 cells of Ba₂HfS₄(001) on 2 of TeO₂(100), with [010] along [010], in 72.6 Å² and 159 atoms; the film is strained by +2.9% and −3.0% in the plane and +0.3% along its normal", "values": {"valence_offset_eV": 0.97, "conduction_offset_eV": -1.53, "work_of_separation_J_per_m2": 0.67, "shortest_distance_across_A": 2.51, "interface_dipole_eV": -0.69, "alignment": "straddling (type I), with the lower conduction edge in Ba₂HfS₄ and the higher valence edge in Ba₂HfS₄"}, "standard_errors": {}, "definitions": {"valence_offset_eV": "The film's valence edge less the substrate's.", "conduction_offset_eV": "The film's conduction edge less the substrate's.", "work_of_separation_J_per_m2": "The energy to part the interface into two relaxed slabs, with the film still strained.", "shortest_distance_across_A": "The shortest distance between an atom of the substrate and one of the film.", "interface_dipole_eV": "How far joining raises the film's levels against the substrate's, from where a common vacuum level puts them."}, "search": ["the learned potential PET-MAD, with D3's dispersion, relaxed 32 placings, and has a work of separation of 0.67 J/m² for this one", "TeO₂ ends, before relaxing and in one cell of its face, in Te, O at 0.5 Å, O₂ at 1.1 Å, O at 1.6 Å (the cut goes through a plane of Te₂, and leaves it partly filled, with Te)", "Ba₂HfS₄ ends, before relaxing and in one cell of its face, in S, Ba at 0.3 Å, HfS₂ at 2.6 Å"], "other_endings": [], "bonding": "shortest distance across 2.51 Å (S–Te, the film's atom first); contacts within 1.17 times their covalent radii and 0.7 Å of both atoms' shortest: S–Te 1.4 per nm² at 2.51 Å, Ba–O 5.5 per nm² at 2.58–2.79 Å, Ba–Te 1.4 per nm² at 3.44 Å", "structure": {"cell_A": [[4.776, 0.0, 0.0], [0.0, 15.2, 0.0], [0.0, 0.0, 56.0]], "symbols": "Te O O O O Te Te O O O O Te Te O O O O Te Te O O O O Te Te O O O O Te Te O O O O Te Te O O O O Te Te O O O O Te Te O O O O Te Te O O O O Te Te O O O O Te Te O O O O Te Te O O O O Te Te O O O O Te Te O O O O Te Te O O O O Te S Ba Hf S S Ba S S Ba Hf S S Ba S S Ba Hf S S Ba S S Ba Hf S S Ba S S Ba Hf S S Ba S S Ba Hf S S Ba S S Ba Hf S S Ba S S Ba Hf S S Ba S S Ba Hf S S Ba S", "substrate_atoms": 96, "positions_from_the_learned_potential_A": [[4.68, 15.11, 7.22], [3.18, 6.4, 7.39], [1.65, 4.14, 8.19], [4.06, 1.51, 7.96], [0.88, 6.99, 8.78], [2.24, 5.55, 9.18], [2.48, 2.03, 9.43], [3.62, 3.41, 10.01], [0.72, 5.25, 10.61], [3.12, 0.58, 10.52], [1.24, 2.41, 11.07], [0.12, 3.82, 11.68], [4.64, 0.01, 11.84], [3.52, 6.19, 12.39], [1.73, 4.29, 12.94], [4.12, 1.41, 13.02], [1.16, 7.11, 13.51], [2.28, 5.7, 14.06], [2.5, 1.9, 14.28], [3.62, 3.31, 14.83], [0.66, 5.21, 15.33], [3.04, 0.49, 15.4], [1.23, 2.39, 15.9], [0.11, 3.8, 16.45], [4.67, 0.0, 16.67], [3.54, 6.19, 17.22], [1.73, 4.29, 17.71], [4.12, 1.41, 17.79], [1.16, 7.11, 18.29], [2.28, 5.7, 18.84], [2.5, 1.9, 19.06], [3.62, 3.31, 19.6], [0.66, 5.21, 20.1], [3.04, 0.49, 20.18], [1.23, 2.35, 20.73], [0.16, 3.81, 21.27], [4.66, 15.18, 21.47], [3.71, 6.16, 22.02], [1.85, 4.35, 22.44], [3.93, 1.35, 22.59], [1.4, 7.32, 22.88], [2.3, 5.82, 23.56], [2.92, 1.88, 24.21], [4.64, 2.75, 24.6], [0.48, 5.48, 24.52], [3.1, 0.46, 25.35], [2.22, 3.77, 25.83], [0.38, 4.15, 25.88], [4.68, 7.51, 7.22], [3.18, 14.0, 7.39], [1.65, 11.74, 8.19], [4.06, 9.11, 7.96], [0.88, 14.59, 8.78], [2.24, 13.15, 9.18], [2.48, 9.63, 9.43], [3.62, 11.01, 10.01], [0.72, 12.85, 10.61], [3.12, 8.18, 10.52], [1.24, 10.01, 11.07], [0.12, 11.42, 11.68], [4.64, 7.61, 11.84], [3.52, 13.79, 12.39], [1.73, 11.89, 12.94], [4.12, 9.01, 13.02], [1.16, 14.71, 13.51], [2.28, 13.3, 14.06], [2.5, 9.5, 14.28], [3.62, 10.91, 14.83], [0.66, 12.81, 15.33], [3.04, 8.09, 15.4], [1.23, 9.99, 15.9], [0.11, 11.4, 16.45], [4.67, 7.6, 16.67], [3.54, 13.79, 17.22], [1.73, 11.89, 17.71], [4.12, 9.01, 17.79], [1.16, 14.71, 18.29], [2.28, 13.3, 18.84], [2.5, 9.5, 19.06], [3.62, 10.91, 19.6], [0.66, 12.81, 20.1], [3.04, 8.09, 20.18], [1.26, 10.01, 20.73], [0.09, 11.41, 21.26], [4.71, 7.65, 21.38], [3.6, 13.74, 22.08], [1.65, 11.99, 22.55], [4.09, 9.0, 22.55], [1.24, 14.89, 23.08], [2.2, 13.38, 23.7], [2.6, 9.51, 23.89], [3.82, 10.98, 24.17], [0.53, 13.02, 24.95], [3.19, 8.32, 25.17], [1.5, 10.37, 25.79], [0.0, 11.51, 25.97], [0.58, 12.08, 48.78], [2.97, 14.61, 48.36], [0.58, 12.08, 46.26], [2.97, 12.07, 46.2], [0.58, 14.61, 46.23], [2.97, 14.61, 43.98], [0.58, 12.08, 43.66], [2.97, 14.61, 40.9], [0.58, 12.08, 40.58], [2.97, 14.61, 38.34], [0.58, 14.61, 38.34], [2.97, 12.08, 38.34], [0.58, 1.95, 36.09], [2.97, 14.61, 35.78], [0.58, 12.08, 33.01], [2.97, 14.61, 32.69], [0.57, 1.9, 30.51], [2.96, 1.93, 30.5], [0.58, 14.62, 30.53], [3.09, 15.02, 27.94], [0.56, 2.05, 27.96], [0.58, 7.01, 48.78], [2.97, 9.54, 48.36], [0.58, 7.01, 46.26], [2.97, 7.0, 46.2], [0.58, 9.54, 46.23], [2.97, 9.55, 43.98], [0.58, 7.01, 43.66], [2.97, 9.54, 40.9], [0.58, 7.01, 40.58], [2.97, 9.54, 38.34], [0.58, 9.55, 38.34], [2.97, 7.01, 38.34], [0.58, 12.08, 36.09], [2.97, 9.55, 35.78], [0.58, 7.01, 33.01], [2.97, 9.55, 32.69], [0.59, 12.07, 30.46], [2.99, 11.97, 30.44], [0.55, 9.52, 30.1], [2.81, 8.79, 27.68], [0.84, 12.79, 27.95], [0.58, 1.94, 48.78], [2.97, 4.47, 48.36], [0.58, 1.94, 46.26], [2.97, 1.94, 46.2], [0.58, 4.47, 46.23], [2.97, 4.48, 43.98], [0.58, 1.95, 43.66], [2.97, 4.48, 40.9], [0.58, 1.95, 40.58], [2.97, 4.48, 38.34], [0.58, 4.48, 38.34], [2.97, 1.94, 38.34], [0.58, 7.01, 36.09], [2.97, 4.48, 35.78], [0.58, 1.94, 33.01], [2.97, 4.48, 32.69], [0.55, 7.01, 30.46], [2.94, 6.99, 30.47], [0.56, 4.46, 30.61], [2.91, 4.38, 28.52], [0.54, 6.62, 27.9]], "relaxed_positions_A": [[4.68, 15.11, 7.22], [3.18, 6.4, 7.39], [1.65, 4.14, 8.19], [4.06, 1.51, 7.96], [0.88, 6.99, 8.78], [2.24, 5.55, 9.18], [2.48, 2.03, 9.43], [3.62, 3.41, 10.01], [0.72, 5.25, 10.61], [3.12, 0.58, 10.52], [1.24, 2.41, 11.07], [0.12, 3.82, 11.68], [4.64, 0.01, 11.84], [3.52, 6.19, 12.39], [1.73, 4.29, 12.94], [4.12, 1.41, 13.02], [1.16, 7.11, 13.51], [2.28, 5.7, 14.06], [2.5, 1.9, 14.28], [3.62, 3.31, 14.83], [0.66, 5.21, 15.33], [3.04, 0.49, 15.4], [1.23, 2.39, 15.9], [0.11, 3.8, 16.45], [4.67, 0.0, 16.67], [3.54, 6.19, 17.22], [1.73, 4.29, 17.71], [4.12, 1.41, 17.79], [1.16, 7.11, 18.29], [2.28, 5.7, 18.84], [2.5, 1.9, 19.06], [3.62, 3.31, 19.6], [0.66, 5.21, 20.1], [3.04, 0.49, 20.18], [1.22, 2.36, 20.71], [0.16, 3.81, 21.26], [4.65, 15.16, 21.46], [3.71, 6.16, 22.01], [1.85, 4.34, 22.42], [3.93, 1.33, 22.59], [1.39, 7.31, 22.86], [2.28, 5.81, 23.55], [2.94, 1.84, 24.2], [4.63, 2.74, 24.6], [0.47, 5.46, 24.49], [3.13, 0.43, 25.33], [2.19, 3.8, 25.84], [0.35, 4.15, 25.85], [4.68, 7.51, 7.22], [3.18, 14.0, 7.39], [1.65, 11.74, 8.19], [4.06, 9.11, 7.96], [0.88, 14.59, 8.78], [2.24, 13.15, 9.18], [2.48, 9.63, 9.43], [3.62, 11.01, 10.01], [0.72, 12.85, 10.61], [3.12, 8.18, 10.52], [1.24, 10.01, 11.07], [0.12, 11.42, 11.68], [4.64, 7.61, 11.84], [3.52, 13.79, 12.39], [1.73, 11.89, 12.94], [4.12, 9.01, 13.02], [1.16, 14.71, 13.51], [2.28, 13.3, 14.06], [2.5, 9.5, 14.28], [3.62, 10.91, 14.83], [0.66, 12.81, 15.33], [3.04, 8.09, 15.4], [1.23, 9.99, 15.9], [0.11, 11.4, 16.45], [4.67, 7.6, 16.67], [3.54, 13.79, 17.22], [1.73, 11.89, 17.71], [4.12, 9.01, 17.79], [1.16, 14.71, 18.29], [2.28, 13.3, 18.84], [2.5, 9.5, 19.06], [3.62, 10.91, 19.6], [0.66, 12.81, 20.1], [3.04, 8.09, 20.18], [1.25, 10.01, 20.72], [0.09, 11.41, 21.25], [4.7, 7.63, 21.38], [3.6, 13.74, 22.07], [1.64, 11.98, 22.54], [4.08, 8.99, 22.54], [1.23, 14.87, 23.07], [2.18, 13.37, 23.69], [2.61, 9.5, 23.87], [3.81, 10.97, 24.16], [0.54, 13.0, 24.92], [3.2, 8.32, 25.15], [1.46, 10.35, 25.77], [-0.01, 11.51, 25.95], [0.59, 12.09, 48.79], [2.98, 14.62, 48.38], [0.59, 12.1, 46.27], [2.98, 12.09, 46.21], [0.59, 14.63, 46.24], [2.98, 14.63, 43.99], [0.59, 12.1, 43.68], [2.98, 14.63, 40.91], [0.59, 12.1, 40.59], [2.98, 14.63, 38.35], [0.59, 14.63, 38.35], [2.98, 12.1, 38.35], [0.59, 1.96, 36.1], [2.98, 14.63, 35.79], [0.59, 12.1, 33.02], [2.98, 14.63, 32.71], [0.58, 1.92, 30.52], [2.97, 1.94, 30.5], [0.58, 14.64, 30.52], [3.11, 15.02, 27.93], [0.58, 2.07, 27.96], [0.59, 7.03, 48.79], [2.98, 9.56, 48.38], [0.59, 7.03, 46.27], [2.98, 7.02, 46.21], [0.59, 9.56, 46.24], [2.98, 9.56, 43.99], [0.59, 7.03, 43.68], [2.98, 9.56, 40.91], [0.59, 7.03, 40.59], [2.98, 9.56, 38.35], [0.59, 9.56, 38.35], [2.98, 7.03, 38.35], [0.59, 12.1, 36.1], [2.98, 9.56, 35.79], [0.59, 7.03, 33.02], [2.98, 9.56, 32.71], [0.6, 12.09, 30.47], [3.0, 12.02, 30.44], [0.56, 9.54, 30.12], [2.8, 8.81, 27.65], [0.88, 12.76, 27.94], [0.59, 1.96, 48.79], [2.98, 4.49, 48.38], [0.59, 1.96, 46.27], [2.98, 1.95, 46.21], [0.59, 4.49, 46.24], [2.98, 4.5, 43.99], [0.59, 1.96, 43.68], [2.98, 4.5, 40.91], [0.59, 1.96, 40.59], [2.98, 4.5, 38.35], [0.59, 4.5, 38.35], [2.98, 1.96, 38.35], [0.59, 7.03, 36.1], [2.98, 4.5, 35.79], [0.59, 1.96, 33.02], [2.98, 4.5, 32.71], [0.56, 7.02, 30.46], [2.95, 7.01, 30.48], [0.57, 4.48, 30.61], [2.91, 4.39, 28.48], [0.55, 6.64, 27.9]], "largest_force_eV_per_A": 0.026}, "notes_on_the_results": {"warnings": ["TeO₂'s bare levels, and so the dipole, are those of its partly filled plane, and may be far from a real surface's. So may the line-up, where the crystals hardly bond.", "The joined cell has rearranged, moving an atom of O in TeO₂ by 1.7 Å, and another search could end elsewhere.", "The crystals have begun to react or mix, and the values include that. These atoms have lost at least half of their shortest bonds to their own crystal, and are bonded to the other: 1 O of TeO₂ (from Te to Ba)."]}, "run_times": ["structure search with the learned potential PET-MAD and D3 (159 atoms): 443 s on 16 vCPUs (AMD EPYC).", "r²SCAN+rVV10 potentials and edges of a bulk crystal in our DFT code, 2 runs (7 to 12 atoms): 5 to 10 s each on 16 vCPUs (AMD EPYC).", "HSE06 band edges of a bulk crystal in our DFT code, 2 runs (7 to 12 atoms): 9 to 10 s each on 16 vCPUs (AMD EPYC).", "r²SCAN+rVV10 relaxation of a slab in our DFT code, 3 runs (63 to 159 atoms): 84 to 828 s each on 16 vCPUs (AMD EPYC).", "r²SCAN+rVV10 single point of a slab in our DFT code, 3 runs (63 to 159 atoms): 55 to 309 s each on 16 vCPUs (AMD EPYC)."]}